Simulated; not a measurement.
{"title": "On GaN(0001), with three F for every four top Ga atoms, one Ga atom takes 3 C₂H₅ in exchange for the surface's halide", "sort": "ligand exchange", "series": [{"series": "On fluorides and fluorinated surfaces, a metal atom takes 3 C₂H₅ in exchange for the surface's halide", "what_changes": "the surface", "here": "GaN(0001), with three F for every four top Ga atoms"}, {"series": "On GaN(0001), with three F for every four top Ga atoms, one Ga atom takes 3 of an anionic ligand in exchange for the surface's halide", "what_changes": "the ligand", "here": "C₂H₅"}, {"series": "On GaN(0001), with three F for every four top Ga atoms, one Ga atom takes one C₂H₅ after another", "what_changes": "their number", "here": 3}, {"series": "On fluorides and fluorinated surfaces, a metal atom takes as many C₂H₅ as its valence", "what_changes": "the surface", "here": "GaN(0001), with three F for every four top Ga atoms"}], "method": "The structures were to be converged with r²SCAN+rVV10 on a slab, in the DFT code, after any search for them with a learned potential.", "no_result": "In 144 relaxations, from the site as it was prepared, the potential found no minimum for the Ga atom with 3 C₂H₅ on it, or for a state on the way to it. Most often a ligand was no longer bonded to the reacting atom.", "run_times": ["r²SCAN+rVV10 relaxation, with the learned potential PET-MAD choosing the steps (152 atoms): 86 s on 16 vCPUs (Intel Xeon).", "r²SCAN+rVV10 single point, with a search for lower electronic states (152 atoms): 97 s on 16 vCPUs (AMD EPYC).", "search for low forms with the learned potential PET-MAD and D3(BJ), 3 runs (152 to 158 atoms): 1,076 to 4,718 s each on 16 vCPUs (AMD EPYC, Intel Xeon).", "rev-vdW-DF2 single point, with a search for lower electronic states (152 atoms): 170 s on 16 vCPUs (Intel Xeon).", "RPBE single point, with a search for lower electronic states (152 atoms): 164 s on 16 vCPUs (Intel Xeon).", "HSE06-D3(BJ) single point, with a search for lower electronic states (152 atoms): 371 s on 16 vCPUs (AMD EPYC).", "ωB97M-V single point, with a search for lower electronic states (152 atoms): 1,435 s on 16 vCPUs (Intel Xeon).", "search for a molecule's low forms with the learned potential OrbMol-v2, 4 runs (2 to 15 atoms): 11 to 43 s each on 8 vCPUs (AMD EPYC, Intel Xeon).", "r²SCAN+rVV10 relaxation of a molecule in the DFT code, with the learned potential OrbMol-v2 choosing the steps, 4 runs (2 to 15 atoms): 12 to 21 s each on 16 vCPUs (AMD EPYC).", "r²SCAN+rVV10 single point of a molecule in the DFT code, with a search for lower electronic states, 4 runs (2 to 15 atoms): 32 to 51 s each on 8 vCPUs (AMD EPYC).", "rev-vdW-DF2 single point of a molecule in the DFT code, with a search for lower electronic states, 4 runs (2 to 15 atoms): 18 to 36 s each on 8 vCPUs (AMD EPYC).", "RPBE single point of a molecule in the DFT code, with a search for lower electronic states, 4 runs (2 to 15 atoms): 9 to 18 s each on 8 vCPUs (AMD EPYC).", "HSE06-D3(BJ) single point of a molecule in the DFT code, with a search for lower electronic states, 2 runs (2 to 8 atoms): 19 to 24 s each on 8 vCPUs (AMD EPYC).", "ωB97M-V single point of a molecule in the DFT code, with a search for lower electronic states, 2 runs (2 to 8 atoms): 65 to 66 s each on 8 vCPUs (AMD EPYC).", "HSE06-D3(BJ) single point of a molecule in the DFT code, with a search for lower electronic states, 2 runs (9 to 15 atoms): 10 to 13 s each on one H200.", "ωB97M-V single point of a molecule in the DFT code, with a search for lower electronic states, 2 runs (9 to 15 atoms): 15 to 20 s each on one H200."]}